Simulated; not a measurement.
{"series": "Adsorption of iPrOH on monoclinic HfO₂(-111)", "what_changes": "how the surface is ended", "about": "These values are gathered from the members' own records, and the series may have further members that aren't given here. A pair of members is compared in the methods that have both. The methods disagree on it if two put it in opposite orders, each by more than any stated margin, and it's otherwise too close to tell if one is within that margin. Signs are counted likewise. A percentage is null where the mean size is within the margin. Agreement between methods doesn't show that they're right.", "quantities": [{"quantity": "adsorption energy, in eV", "methods_and_checks": ["Plane-wave PAW DFT, with one adsorbate in a periodic slab's cell. A learned potential proposed the poses, r²SCAN+rVV10 relaxed the best, and the other functionals took its lowest structure, which they relaxed again on metals and left as it was elsewhere, so another form may be lower in them. Each value is for the lowest structure found in which the adsorbate stays whole, counted from the clean slab and the free adsorbate, and is negative for binding. A member that reacted in every start, or in effect in its lowest structure, is missing. Reactions weren't searched for and no barrier was calculated, so a member with no remark on a lower product may be only metastable too. Members can also differ in their cell, as each one's coverage shows, and unlike surfaces in their slab's thickness and in how fully they're ended."], "members": [{"member": "bare monoclinic HfO₂(-111)", "note": "0.8 per nm²; O bonded to the surface's Hf at 2.21 Å, hydrogen-bonded", "r²SCAN+rVV10": -1.67, "rev-vdW-DF2": -1.47, "RPBE-D3": -1.32, "HSE06-D3": -1.65, "ωB97M-V": -1.68}, {"member": "chlorinated monoclinic HfO₂(-111), with 2.3 terminal Cl and 6.9 bridging Cl per nm²", "note": "0.8 per nm²; O bonded to the surface's Hf at 2.41 Å, hydrogen-bonded; its class is unchecked against measurements", "r²SCAN+rVV10": -0.63, "rev-vdW-DF2": -0.53, "RPBE-D3": -0.38, "HSE06-D3": -0.63, "ωB97M-V": -0.69}, {"member": "fluorinated monoclinic HfO₂(-111), with 18.3 F per nm²", "note": "0.8 per nm²; O bonded to the surface's Hf at 2.21 Å, hydrogen-bonded, with 1 Hf–F bond of the slab opened; counted from a metastable form of the clean slab; its class is unchecked against measurements", "r²SCAN+rVV10": -1.54, "rev-vdW-DF2": -1.3, "RPBE-D3": -1.05, "HSE06-D3": -1.53, "ωB97M-V": -1.55}, {"member": "hydroxylated monoclinic HfO₂(-111), with 2.3 terminal OH and 2.3 bridging OH per nm²", "note": "0.8 per nm²; O bonded to the surface's Hf at 2.27 Å, hydrogen-bonded; its class is unchecked against measurements", "r²SCAN+rVV10": -1.53, "rev-vdW-DF2": -1.34, "RPBE-D3": -1.25, "HSE06-D3": -1.51, "ωB97M-V": -1.57}, {"member": "hydroxylated monoclinic HfO₂(-111), with 2.3 terminal OH, 2.3 bridging OH and 2.3 H₂O per nm²", "note": "0.8 per nm²; O bonded to the surface's Hf at 2.31 Å, hydrogen-bonded; its class is unchecked against measurements", "r²SCAN+rVV10": -1.3, "rev-vdW-DF2": -1.11, "RPBE-D3": -0.99, "HSE06-D3": -1.26, "ωB97M-V": -1.29}], "agreement": {"margin": 0.05, "all methods": {"on_each_member's_sign": {"agree": 5, "disagree": 0}, "on_each_pair's_order": {"agree": 9, "disagree": 0, "too_close_to_tell": 1}}, "rev-vdW-DF2 against r²SCAN+rVV10": {"on_each_member's_sign": {"agree": 5, "disagree": 0}, "on_each_pair's_order": {"agree": 9, "disagree": 0, "too_close_to_tell": 1}, "mean_difference": 0.184, "mean_absolute_difference_as_percent_of_the_mean_size": 13.8, "mean_absolute_difference_in_changes_between_members_as_percent_of_their_mean_size": 12.5}, "RPBE-D3 against r²SCAN+rVV10": {"on_each_member's_sign": {"agree": 5, "disagree": 0}, "on_each_pair's_order": {"agree": 9, "disagree": 0, "too_close_to_tell": 1}, "mean_difference": 0.336, "mean_absolute_difference_as_percent_of_the_mean_size": 25.2, "mean_absolute_difference_in_changes_between_members_as_percent_of_their_mean_size": 23.7}, "HSE06-D3 against r²SCAN+rVV10": {"on_each_member's_sign": {"agree": 5, "disagree": 0}, "on_each_pair's_order": {"agree": 9, "disagree": 0, "too_close_to_tell": 1}, "mean_difference": 0.018, "mean_absolute_difference_as_percent_of_the_mean_size": 1.3, "mean_absolute_difference_in_changes_between_members_as_percent_of_their_mean_size": 3.9}, "ωB97M-V against r²SCAN+rVV10": {"on_each_member's_sign": {"agree": 5, "disagree": 0}, "on_each_pair's_order": {"agree": 9, "disagree": 0, "too_close_to_tell": 1}, "mean_difference": -0.022, "mean_absolute_difference_as_percent_of_the_mean_size": 1.9, "mean_absolute_difference_in_changes_between_members_as_percent_of_their_mean_size": 7.3}}}]}